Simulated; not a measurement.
{"material": "R3m NiS(11-20) on I4/mmm Ba₂ZnN₂(001)", "family": "metals on semiconductors and insulators", "design": {"substrate": "Ba2ZnN2", "film": "NiS", "fit": 1}, "method": "One abrupt interface between two stoichiometric slabs in vacuum, at 0 K, with the film strained to the substrate. Indices are on the axes of each space group's standard setting. Each crystal was relaxed beforehand in r²SCAN+rVV10 in VASP. The learned potential PET-MAD ranked its faces and endings, and with D3 chose the arrangement, and but for magnetic metals and some other magnets set the film's thinning and inner displacements and each slab's far face, which DFT holds as they are. r²SCAN+rVV10 in our DFT code (PAW, 480 eV, dipole correction) relaxed up to 6 Å on each side of the interface, and the same atoms of each slab alone, for up to three pairs of endings. The values are those of the pair with the highest work of separation less the cost of its two cuts, which is the potential's less what the bare slabs gain in DFT. Band edges are those of the unstrained bulk crystals in HSE06, plus any spin–orbit shift from r²SCAN in VASP, lined up by the atoms' potentials in each slab's middle, and followed to the interface along any field there.", "check_against_measurements": {"summary": "The barriers were compared with published measurements on 249 pairs, whatever face was measured and with a pair's two barriers related by its measured gap, and were 0.45 eV off for electrons and 0.53 for holes (root mean square), with the largest misses on wide gaps. Their differences between two substrates under one metal beat predicting none, though for electrons only narrowly without the gaps of over 5 eV, but those between two metals on one substrate didn't: they were 0.44 eV off against 0.38, though 70% of those measured at 0.2 eV or more had the right sign. The works were compared with those of 62 pairs, mostly from liquid drops on ceramics or glass and then raised by 28% (the median by which the solid metals' calculated surface energies exceed their liquids' measured surface tensions), and were 0.76 J/m² too high on average, most of all on nitrides, SiC and diamond, and their differences were worse than predicting none (1.04 against 0.54 J/m²). The dipole is unchecked. Where two metals' barriers were calculated to differ by 0.65 eV or more, the measured difference was typically a third of that, so a ranking of metals is the calculation's, and may not hold in real contacts. The 25 electron barriers that were calculated at 0.6 eV or less, with 1.5 eV or more for holes, were 0.5 eV too low on average. About a fifth of the library was added after this comparison: most of its magnets, ordered alloys and semimetals, every crystal of over 24 atoms, and those with Pr, Nd or a noble gas. Eleven electron barriers with those metals, seven of them Cr's, were then 0.77 eV off, or 0.43 without Cr on BN, which was 2.2 eV too low. Three more were stopped unfinished.", "properties": {"electron barrier": {"bar": "missed, with an error in a change of substrate of 0.63 eV, against a bar of 0.40 and 1.31 for predicting no change", "least_change_taken_as_resolved": "0.65 eV"}, "hole barrier": {"bar": "missed, with an error in a change of substrate of 0.80 eV, against a bar of 0.40 and 1.71 for predicting no change", "least_change_taken_as_resolved": "0.8 eV"}}, "failed": {"a barrier's change between two metals on one substrate": "an error of 0.44 eV, against a bar of 0.40 and 0.38 for predicting no change", "work of separation": "an error in a change of 1.04 J/m², against a bar of 0.45 and 0.54 for predicting no change"}}, "known_limit": "Against measurements of liquid metals on crystals with a gap, this method's works of separation did worse than predicting no change. They are those of ideal, clean faces, and can be many times the measured ones, above all on diamond, SiC and nitrides. Our DFT code often warns that a k-mesh, which is shifted off Γ, lacks the crystal's symmetry. For 107 bulk crystals with that warning, the HSE06 gaps were within 0.1 eV of VASP's. Its effect on the slabs is untested.", "warnings": ["Nothing tests how far the two crystals would react in time, or whether this interface could be grown. Other faces, endings or oxygen contents can give very different values."], "caution": "Some of these results are doubtful; see the notes after them.", "substrate": {"formula": "Ba2ZnN2", "space_group": "I4/mmm", "lattice_lengths_A": [4.146, 4.146, 12.914], "face": "(001)", "cells_in_the_ending": 1, "outer_planes_before_relaxing": "BaN, Zn at 2.0 Å", "on_the_relaxed_bare_face": "each element's outermost atom lies at a depth of 0.0 Å for Ba, 0.3 Å for N and 2.1 Å for Zn", "hse06_gap_eV": 1.18, "r2scan_rvv10_gap_without_spin_orbit_coupling_eV": 0.67, "spin_orbit_coupling_included": true, "bare_ionisation_energy_eV": 1.95, "bare_electron_affinity_eV": 0.76}, "film": {"formula": "NiS", "space_group": "R3m", "lattice_lengths_A": [9.471, 9.471, 3.118], "face": "(11-20)", "cells_in_the_ending": 1, "outer_planes_before_relaxing": "NiS, Ni at 1.2 Å, S at 1.6 Å", "on_the_relaxed_bare_face": "each element's outermost atom lies at a depth of 0.0 Å for S and 1.0 Å for Ni", "note": "The lattice lengths are the unstrained crystal's, and the bare levels the strained film's.", "bare_work_function_eV": 5.77}, "fit": "3 cells of NiS(11-20) on 3 of Ba₂ZnN₂(001), with [1-102] along [1-10], in 51.6 Å² and 114 atoms; the film is strained by +2.7% and −1.8% in the plane and −0.1% along its normal", "values": {"electron_barrier_eV": 0.97, "hole_barrier_eV": 0.22, "work_of_separation_J_per_m2": 1.18, "shortest_distance_across_A": 3.17, "interface_dipole_eV": 4.03}, "standard_errors": {"electron_barrier_eV": 0.2, "hole_barrier_eV": 0.2, "interface_dipole_eV": 0.2}, "definitions": {"electron_barrier_eV": "The substrate's conduction edge less the Fermi level.", "hole_barrier_eV": "The Fermi level less the substrate's valence edge.", "work_of_separation_J_per_m2": "The energy to part the interface into two relaxed slabs, with the film still strained.", "shortest_distance_across_A": "The shortest distance between an atom of the substrate and one of the film.", "interface_dipole_eV": "How far joining raises the film's levels against the substrate's, from where a common vacuum level puts them.", "standard_errors": "Rough allowances for tied endings, a field in a slab, charge in r²SCAN's bands or a semimetal's gap on the k-mesh. They aren't statistical, and leave out the method's own error."}, "search": ["the learned potential PET-MAD, with D3's dispersion, relaxed 30 placings of 3 pairs of endings, and has a work of separation of 1.11 J/m² for this one", "Ba₂ZnN₂ ends, before relaxing and in one cell of its face, in BaN, Zn at 2.0 Å", "NiS ends, before relaxing and in one cell of its face, in NiS, Ni at 1.2 Å, S at 1.6 Å"], "other_endings": ["in the same DFT with NiS ending in S, Ni at 0.3 Å, NiS at 1.6 Å, Ni at 2.8 Å, which ranks 0.14 J/m² behind: electron barrier 0.97 eV, hole barrier 0.22 eV, dipole +3.64 eV and work of separation 1.02 J/m², with a bare work function of 5.37 eV for NiS and S–Ba nearest across (its joined cell's furthest atom, of N, moved 0.69 Å; less sure, for charge in r²SCAN's own bands and states deep in a bare slab's gap)", "in the same DFT with NiS ending in Ni, S at 0.3 Å, S at 1.9 Å, Ni at 2.2 Å, which ranks 0.22 J/m² behind: electron barrier 0.96 eV, hole barrier 0.22 eV, dipole +3.92 eV and work of separation 1.08 J/m², with a bare work function of 5.64 eV for NiS and S–Ba nearest across (its joined cell's furthest atom, of Ni, moved 1.66 Å; less sure, for charge in r²SCAN's own bands, states deep in a bare slab's gap, a rearranged joined cell and a rearranged bare slab)"], "bonding": "shortest distance across 3.17 Å (S–Ba, the film's atom first); contacts within 1.17 times their covalent radii and 0.7 Å of both atoms' shortest: S–Ba 11.6 per nm² at 3.17–3.45 Å, Ni–Ba 3.9 per nm² at 3.85–3.89 Å", "structure": {"cell_A": [[4.146, 4.146, 0.0], [-8.292, 4.146, 0.0], [0.0, 0.0, 53.76]], "symbols": "Ba N Zn N Ba Ba N Zn N Ba Ba N Zn N Ba Ba N Zn N Ba Ba N Zn N Ba Ba N Zn N Ba Ba N Zn N Ba Ba N Zn N Ba Ba N Zn N Ba Ba N Zn N Ba Ba N Zn N Ba Ba N Zn N Ba Ni S S Ni Ni S Ni S S Ni Ni S Ni S S Ni Ni S Ni S S Ni Ni S Ni S S Ni Ni S Ni S S Ni Ni S Ni S S Ni Ni S Ni S S Ni Ni S Ni S S Ni Ni S", "substrate_atoms": 60, "positions_from_the_learned_potential_A": [[-4.14, 4.14, 7.3], [-2.06, 6.22, 7.69], [-2.07, 6.22, 9.49], [-2.08, 6.22, 11.31], [-4.15, 4.14, 11.45], [-2.07, 6.22, 13.89], [-4.15, 4.15, 14.07], [-4.15, 4.15, 15.89], [-4.15, 4.15, 17.72], [-2.07, 6.22, 17.9], [-4.15, 4.15, 20.34], [-2.07, 6.22, 20.53], [-2.07, 6.22, 22.35], [-2.07, 6.22, 24.17], [-4.15, 4.15, 24.36], [-2.07, 6.25, 26.86], [-4.16, 3.99, 26.87], [-4.13, 4.34, 28.65], [-4.1, 5.03, 30.28], [-2.04, 6.42, 31.13], [-8.28, 4.14, 7.3], [-6.21, 6.22, 7.69], [-6.22, 6.22, 9.49], [2.07, 2.08, 11.31], [4.14, 4.14, 11.45], [-6.22, 6.22, 13.89], [-4.15, 8.29, 14.07], [0.0, 0.0, 15.89], [0.0, 0.0, 17.72], [-6.22, 6.22, 17.9], [0.0, 0.0, 20.34], [-6.22, 6.22, 20.53], [-6.22, 6.22, 22.35], [-6.22, 6.22, 24.17], [-4.15, 8.29, 24.36], [2.07, 2.1, 26.85], [-4.16, 8.16, 26.88], [0.04, 0.16, 28.68], [0.09, 0.72, 30.36], [2.09, 2.33, 31.02], [0.01, 4.14, 7.3], [-2.06, 2.07, 7.69], [-2.07, 2.07, 9.49], [-2.08, 2.08, 11.31], [-0.0, 4.14, 11.45], [-2.07, 2.07, 13.89], [-0.0, 4.15, 14.07], [0.0, 4.15, 15.89], [0.0, 4.15, 17.72], [-2.07, 2.07, 17.9], [0.0, 4.15, 20.34], [-2.07, 2.07, 20.53], [-2.07, 2.07, 22.35], [-2.07, 2.07, 24.17], [-0.0, 4.15, 24.36], [-2.07, 2.1, 26.85], [-0.01, 4.02, 26.9], [0.01, 4.34, 28.69], [0.06, 4.88, 30.39], [-1.97, 2.23, 31.09], [-0.96, 0.9, 45.83], [-1.73, 2.77, 46.46], [-4.38, 7.28, 44.93], [1.64, 2.31, 44.52], [2.72, 4.3, 43.26], [-0.22, 2.05, 43.24], [1.74, 2.36, 42.03], [-4.5, 7.34, 41.68], [-1.05, 2.5, 40.13], [-0.3, 0.25, 39.78], [0.64, 2.22, 38.52], [-3.64, 6.87, 38.53], [-0.36, 0.24, 37.25], [-0.92, 2.54, 36.98], [3.3, 3.44, 35.24], [1.75, 2.05, 34.9], [-0.97, 1.4, 34.99], [0.1, 2.73, 33.64], [-6.49, 3.66, 45.83], [1.04, 1.39, 46.46], [-1.62, 5.89, 44.93], [-3.89, 5.07, 44.52], [-2.81, 7.06, 43.26], [-5.74, 4.82, 43.24], [-3.79, 5.12, 42.03], [-1.74, 5.96, 41.68], [-6.58, 5.27, 40.13], [-5.83, 3.01, 39.78], [-4.86, 5.0, 38.52], [-0.85, 5.48, 38.56], [-5.83, 3.02, 37.34], [-6.51, 5.23, 36.91], [-1.98, 6.08, 35.44], [-3.93, 5.79, 34.4], [-7.05, 3.85, 35.14], [-5.67, 4.62, 33.58], [-3.72, 2.28, 45.83], [-4.49, 4.16, 46.46], [1.14, 4.51, 44.93], [-1.12, 3.69, 44.52], [-0.05, 5.68, 43.26], [-2.98, 3.44, 43.24], [-1.02, 3.74, 42.03], [1.02, 4.58, 41.68], [-3.81, 3.89, 40.13], [-3.06, 1.63, 39.78], [-2.13, 3.66, 38.56], [1.89, 4.11, 38.48], [-3.08, 1.74, 37.33], [-3.74, 3.87, 36.96], [0.96, 5.52, 35.12], [-0.81, 4.5, 34.44], [-4.36, 3.07, 34.47], [-2.75, 4.2, 33.44]], "relaxed_positions_A": [[-4.14, 4.14, 7.3], [-2.06, 6.22, 7.69], [-2.07, 6.22, 9.49], [-2.08, 6.22, 11.31], [-4.15, 4.14, 11.45], [-2.07, 6.22, 13.89], [-4.15, 4.15, 14.07], [-4.15, 4.15, 15.89], [-4.15, 4.15, 17.72], [-2.07, 6.22, 17.9], [-4.15, 4.15, 20.34], [-2.07, 6.22, 20.53], [-2.07, 6.22, 22.35], [-2.07, 6.22, 24.17], [-4.15, 4.15, 24.36], [-2.07, 6.25, 26.86], [-4.13, 4.08, 26.9], [-4.16, 4.31, 28.71], [-4.22, 4.78, 30.42], [-2.1, 6.44, 31.16], [-8.28, 4.14, 7.3], [-6.21, 6.22, 7.69], [-6.22, 6.22, 9.49], [2.07, 2.08, 11.31], [4.14, 4.14, 11.45], [-6.22, 6.22, 13.89], [-4.15, 8.29, 14.07], [0.0, 0.0, 15.89], [0.0, 0.0, 17.72], [-6.22, 6.22, 17.9], [0.0, 0.0, 20.34], [-6.22, 6.22, 20.53], [-6.22, 6.22, 22.35], [-6.22, 6.22, 24.17], [-4.15, 8.29, 24.36], [2.07, 2.11, 26.86], [-4.13, 8.27, 26.93], [-0.0, 0.13, 28.76], [-0.04, 0.43, 30.52], [2.06, 2.3, 31.1], [0.01, 4.14, 7.3], [-2.06, 2.07, 7.69], [-2.07, 2.07, 9.49], [-2.08, 2.08, 11.31], [-0.0, 4.14, 11.45], [-2.07, 2.07, 13.89], [0.0, 4.15, 14.07], [0.0, 4.15, 15.89], [0.0, 4.15, 17.72], [-2.07, 2.07, 17.9], [0.0, 4.15, 20.34], [-2.07, 2.07, 20.53], [-2.07, 2.07, 22.35], [-2.07, 2.07, 24.17], [0.0, 4.15, 24.36], [-2.07, 2.1, 26.86], [0.01, 4.11, 26.93], [-0.01, 4.32, 28.74], [-0.0, 4.7, 30.48], [-2.03, 2.2, 31.15], [-0.94, 0.83, 45.9], [-1.71, 2.7, 46.52], [-4.37, 7.2, 44.99], [1.66, 2.24, 44.59], [2.74, 4.23, 43.33], [-0.2, 1.98, 43.3], [1.76, 2.28, 42.1], [-4.49, 7.27, 41.75], [-1.03, 2.43, 40.2], [-0.28, 0.18, 39.85], [0.67, 2.15, 38.59], [-3.6, 6.79, 38.6], [-0.34, 0.19, 37.38], [-0.9, 2.46, 37.02], [3.21, 3.34, 35.42], [1.6, 2.0, 35.08], [-0.92, 1.2, 34.8], [0.08, 2.76, 33.69], [-6.47, 3.59, 45.9], [1.05, 1.32, 46.52], [-1.6, 5.82, 44.99], [-3.87, 5.0, 44.59], [-2.79, 6.99, 43.33], [-5.73, 4.75, 43.3], [-3.77, 5.05, 42.1], [-1.72, 5.89, 41.75], [-6.56, 5.2, 40.2], [-5.81, 2.94, 39.85], [-4.84, 4.95, 38.59], [-0.8, 5.42, 38.58], [-5.78, 3.0, 37.4], [-6.52, 5.13, 37.0], [-1.94, 6.11, 35.47], [-3.95, 5.75, 34.47], [-7.14, 3.82, 35.12], [-5.68, 4.59, 33.66], [-3.71, 2.21, 45.9], [-4.47, 4.08, 46.52], [1.16, 4.44, 44.99], [-1.11, 3.62, 44.59], [-0.03, 5.61, 43.33], [-2.96, 3.36, 43.3], [-1.01, 3.67, 42.1], [1.04, 4.5, 41.75], [-3.8, 3.81, 40.2], [-3.05, 1.56, 39.85], [-2.09, 3.58, 38.63], [1.91, 4.04, 38.55], [-3.03, 1.68, 37.36], [-3.68, 3.84, 37.03], [1.05, 5.53, 35.09], [-0.76, 4.59, 34.4], [-4.3, 3.06, 34.43], [-2.73, 4.26, 33.45]], "largest_force_eV_per_A": 0.029}, "notes_on_the_results": {"warnings": ["Alone, the slab of Ba₂ZnN₂ has states deep in its gap, as a face that isn't fully reconstructed does. Its bare levels, the dipole and the work may therefore be far from a real surface's, and so may the line-up where the crystals hardly bond.", "The Fermi level has reached r²SCAN's own valence band, whose carriers hold it back, so the barriers are less sure. The edges are read just behind the relaxed atoms.", "The joined cell has rearranged, moving an atom of Ni in NiS by 1.7 Å, and another search could end elsewhere.", "Alone, the slab of NiS has rearranged, moving an atom of Ni by 1.8 Å, much as in the joined cell. Its bare levels are that slab's, and the work is measured against it."]}, "run_times": ["structure search with the learned potential PET-MAD and D3 (114 atoms): 224 s on 16 vCPUs (AMD EPYC).", "r²SCAN+rVV10 potentials and edges of a bulk crystal in our DFT code (5 atoms): 5 s on 16 vCPUs (AMD EPYC).", "HSE06 band edges of a bulk crystal in our DFT code (5 atoms): 9 s on 16 vCPUs (Intel Xeon).", "r²SCAN+rVV10 relaxation of a slab in our DFT code, 7 runs (60 to 114 atoms): 696 to 4,128 s each on 16 vCPUs (AMD EPYC, Intel Xeon).", "r²SCAN+rVV10 single point of a slab in our DFT code, 4 runs (60 to 114 atoms): 495 to 3,824 s each on 16 vCPUs (Intel Xeon).", "r²SCAN+rVV10 relaxation of a slab in our DFT code, 3 runs (54 atoms): 94 to 116 s each on 16 vCPUs (Intel Xeon).", "r²SCAN+rVV10 single point of a slab in our DFT code, 3 runs (54 atoms): 66 to 118 s each on 16 vCPUs (Intel Xeon)."]}